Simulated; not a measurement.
{"film": "Ni2Al3", "about": "The clean faces of a conductor for atomic layer deposition.", "method": "Plane-wave PAW DFT, with no Hubbard U or spin–orbit coupling. rev-vdW-DF2 made the structures, and the other functionals are single points on those. Each energy had a search for lower electronic states, and is extrapolated to no smearing. optB88-vdW is close kin to rev-vdW-DF2, so their agreement shows little, and RPBE has no dispersion, which leaves layered and molecular crystals strained or unbound. Each slab is at least 12 Å thick, with the same ending on both sides and its middle held, and was shaken and relaxed in the face's smallest cell, so no larger reconstruction was searched. optB88-vdW and RPBE have spin on a slab only where rev-vdW-DF2 found a moment. Only up to nine faces with the smallest cells were tried, and none whose two sides can't be alike. Surface energies are at the middle of the range of chemical potentials, whose limits are where the film lies beside its neighbours among the solids that were calculated, by each functional's static energies. The indices are those of a cell with sides of 4.023, 4.023 and 4.895 Å.", "lab_check": "These surface energies and work functions haven't been checked against measurements.", "crystal_in_rev-vdW-DF2": {"space_group": "P-3m1 (164)", "cell_of_the_indices": {"a_Å": 4.023, "b_Å": 4.023, "c_Å": 4.895, "alpha": 90.0, "beta": 90.0, "gamma": 120.0}}, "Al-poor_and_rich_neighbours": {"rev-vdW-DF2": ["NiAl", "NiAl3"], "r²SCAN+rVV10": ["Ni3Al4", "NiAl3"], "optB88-vdW": ["NiAl", "NiAl3"], "RPBE": ["Ni3Al4", "NiAl3"]}, "faces": [{"face": "(10-11), ending 2", "outer_planes_as_cut_with_their_depths_in_Å": "Al 0.0; Al2 0.1; Ni 1.4; Ni 1.5", "cell_in_Å²": 24.2, "surface_energy_in_J/m²": {"rev-vdW-DF2": 1.6, "r²SCAN+rVV10": 1.69, "optB88-vdW": 1.56, "RPBE": 1.36}, "rev-vdW-DF2_at_the_Al-poor_and_rich_limits": [1.81, 1.39], "work_function_in_eV": {"rev-vdW-DF2": 3.86, "r²SCAN+rVV10": 3.71, "optB88-vdW": 3.86, "RPBE": 3.6}, "largest_move_in_rev-vdW-DF2_in_Å": 0.31}, {"face": "(10-10), ending 2", "outer_planes_as_cut_with_their_depths_in_Å": "Al 0.0; AlNi 1.2; AlNi 2.3; Al 3.5", "cell_in_Å²": 19.7, "surface_energy_in_J/m²": {"rev-vdW-DF2": 1.68, "r²SCAN+rVV10": 1.86, "optB88-vdW": 1.6, "RPBE": 1.44}, "rev-vdW-DF2_at_the_Al-poor_and_rich_limits": [1.76, 1.59], "work_function_in_eV": {"rev-vdW-DF2": 4.1, "r²SCAN+rVV10": 4.01, "optB88-vdW": 4.13, "RPBE": 3.85}, "largest_move_in_rev-vdW-DF2_in_Å": 0.36}, {"face": "(01-11), ending 2", "outer_planes_as_cut_with_their_depths_in_Å": "Al 0.0; Ni 0.4; Al 0.9; Ni 1.4", "cell_in_Å²": 24.2, "surface_energy_in_J/m²": {"rev-vdW-DF2": 1.79, "r²SCAN+rVV10": 2.04, "optB88-vdW": 1.69, "RPBE": 1.51}, "work_function_in_eV": {"rev-vdW-DF2": 4.51, "r²SCAN+rVV10": 4.45, "optB88-vdW": 4.52, "RPBE": 4.23}, "largest_move_in_rev-vdW-DF2_in_Å": 0.3}, {"face": "(0001), ending 2", "outer_planes_as_cut_with_their_depths_in_Å": "Al 0.0; Ni 1.0; Al 1.7; Ni 2.4", "cell_in_Å²": 14.0, "surface_energy_in_J/m²": {"rev-vdW-DF2": 1.82, "r²SCAN+rVV10": 2.05, "optB88-vdW": 1.75, "RPBE": 1.57}, "work_function_in_eV": {"rev-vdW-DF2": 4.43, "r²SCAN+rVV10": 4.42, "optB88-vdW": 4.44, "RPBE": 4.19}, "largest_move_in_rev-vdW-DF2_in_Å": 0.05}, {"face": "(11-20)", "outer_planes_as_cut_with_their_depths_in_Å": "Al3Ni2 0.0; Al3Ni2 2.0; Al3Ni2 4.0; Al3Ni2 6.0", "cell_in_Å²": 34.1, "surface_energy_in_J/m²": {"rev-vdW-DF2": 1.83, "r²SCAN+rVV10": 2.08, "optB88-vdW": 1.73, "RPBE": 1.53}, "work_function_in_eV": {"rev-vdW-DF2": 4.86, "r²SCAN+rVV10": 4.84, "optB88-vdW": 4.86, "RPBE": 4.6}, "largest_move_in_rev-vdW-DF2_in_Å": 0.08}, {"face": "(11-21), ending 1", "outer_planes_as_cut_with_their_depths_in_Å": "Al 0.0; Al 0.6; Ni 0.9; Al 1.2", "cell_in_Å²": 36.9, "surface_energy_in_J/m²": {"rev-vdW-DF2": 1.85, "r²SCAN+rVV10": 2.06, "optB88-vdW": 1.77, "RPBE": 1.59}, "rev-vdW-DF2_at_the_Al-poor_and_rich_limits": [1.95, 1.76], "work_function_in_eV": {"rev-vdW-DF2": 4.33, "r²SCAN+rVV10": 4.27, "optB88-vdW": 4.34, "RPBE": 4.08}, "largest_move_in_rev-vdW-DF2_in_Å": 0.21}, {"face": "(02-21), ending 2", "outer_planes_as_cut_with_their_depths_in_Å": "Al2 0.0; Al 0.1; Ni 0.8; Ni 0.9", "cell_in_Å²": 41.8, "surface_energy_in_J/m²": {"rev-vdW-DF2": 1.9, "r²SCAN+rVV10": 2.13, "optB88-vdW": 1.82, "RPBE": 1.68}, "rev-vdW-DF2_at_the_Al-poor_and_rich_limits": [2.02, 1.78], "work_function_in_eV": {"rev-vdW-DF2": 4.48, "r²SCAN+rVV10": 4.45, "optB88-vdW": 4.5, "RPBE": 4.25}, "largest_move_in_rev-vdW-DF2_in_Å": 0.18}, {"face": "(01-12)", "outer_planes_as_cut_with_their_depths_in_Å": "AlNi 0.0; Al 0.1; AlNi 0.2; AlNi 2.0", "cell_in_Å²": 34.3, "surface_energy_in_J/m²": {"rev-vdW-DF2": 1.96, "r²SCAN+rVV10": 2.22, "optB88-vdW": 1.86, "RPBE": 1.67}, "work_function_in_eV": {"rev-vdW-DF2": 4.83, "r²SCAN+rVV10": 4.81, "optB88-vdW": 4.84, "RPBE": 4.57}, "largest_move_in_rev-vdW-DF2_in_Å": 0.19}, {"face": "(10-12), ending 2", "outer_planes_as_cut_with_their_depths_in_Å": "Al 0.0; AlNi 0.7; AlNi 1.3; Al 2.0", "cell_in_Å²": 34.3, "surface_energy_in_J/m²": {"rev-vdW-DF2": 1.99, "r²SCAN+rVV10": 2.21, "optB88-vdW": 1.9, "RPBE": 1.7}, "rev-vdW-DF2_at_the_Al-poor_and_rich_limits": [2.04, 1.94], "work_function_in_eV": {"rev-vdW-DF2": 4.4, "r²SCAN+rVV10": 4.32, "optB88-vdW": 4.42, "RPBE": 4.13}, "largest_move_in_rev-vdW-DF2_in_Å": 0.21}, {"face": "(11-21), ending 4", "outer_planes_as_cut_with_their_depths_in_Å": "Al 0.0; Ni 0.3; Al 0.7; Al 1.2", "cell_in_Å²": 36.9, "surface_energy_in_J/m²": {"rev-vdW-DF2": 1.99, "r²SCAN+rVV10": 2.23, "optB88-vdW": 1.88, "RPBE": 1.71}, "rev-vdW-DF2_at_the_Al-poor_and_rich_limits": [2.03, 1.94], "work_function_in_eV": {"rev-vdW-DF2": 4.52, "r²SCAN+rVV10": 4.46, "optB88-vdW": 4.53, "RPBE": 4.26}, "largest_move_in_rev-vdW-DF2_in_Å": 0.37}, {"face": "(01-11), ending 1", "outer_planes_as_cut_with_their_depths_in_Å": "Al 0.0; Al 1.1; Ni 1.4; Al 1.9", "cell_in_Å²": 24.2, "surface_energy_in_J/m²": {"rev-vdW-DF2": 2.0, "r²SCAN+rVV10": 2.24, "optB88-vdW": 1.9, "RPBE": 1.78}, "rev-vdW-DF2_at_the_Al-poor_and_rich_limits": [2.14, 1.86], "work_function_in_eV": {"rev-vdW-DF2": 4.66, "r²SCAN+rVV10": 4.68, "optB88-vdW": 4.69, "RPBE": 4.46}, "largest_move_in_rev-vdW-DF2_in_Å": 0.14}, {"face": "(0001), ending 4", "outer_planes_as_cut_with_their_depths_in_Å": "Al 0.0; Ni 0.7; Al 1.7; Al 3.2", "cell_in_Å²": 14.0, "surface_energy_in_J/m²": {"rev-vdW-DF2": 2.02, "r²SCAN+rVV10": 2.31, "optB88-vdW": 1.9, "RPBE": 1.8}, "rev-vdW-DF2_at_the_Al-poor_and_rich_limits": [2.14, 1.9], "work_function_in_eV": {"rev-vdW-DF2": 4.45, "r²SCAN+rVV10": 4.41, "optB88-vdW": 4.47, "RPBE": 4.19}, "largest_move_in_rev-vdW-DF2_in_Å": 0.18}, {"face": "(11-21), ending 2", "outer_planes_as_cut_with_their_depths_in_Å": "Al 0.0; Ni 0.4; Al 0.7; Ni 0.9", "cell_in_Å²": 36.9, "surface_energy_in_J/m²": {"rev-vdW-DF2": 2.17, "r²SCAN+rVV10": 2.46, "optB88-vdW": 2.07, "RPBE": 1.87}, "work_function_in_eV": {"rev-vdW-DF2": 4.64, "r²SCAN+rVV10": 4.57, "optB88-vdW": 4.65, "RPBE": 4.36}, "largest_move_in_rev-vdW-DF2_in_Å": 0.37}, {"face": "(10-10), ending 3", "outer_planes_as_cut_with_their_depths_in_Å": "AlNi 0.0; AlNi 1.2; Al 2.3; AlNi 3.5", "cell_in_Å²": 19.7, "surface_energy_in_J/m²": {"rev-vdW-DF2": 2.19, "r²SCAN+rVV10": 2.49, "optB88-vdW": 2.06, "RPBE": 1.85}, "rev-vdW-DF2_at_the_Al-poor_and_rich_limits": [2.1, 2.27], "work_function_in_eV": {"rev-vdW-DF2": 4.53, "r²SCAN+rVV10": 4.43, "optB88-vdW": 4.54, "RPBE": 4.21}, "largest_move_in_rev-vdW-DF2_in_Å": 0.15}, {"face": "(01-11), ending 4", "outer_planes_as_cut_with_their_depths_in_Å": "Al 0.0; Ni 0.5; Al 0.9; Al 1.9", "cell_in_Å²": 24.2, "surface_energy_in_J/m²": {"rev-vdW-DF2": 2.2, "r²SCAN+rVV10": 2.46, "optB88-vdW": 2.11, "RPBE": 1.95}, "rev-vdW-DF2_at_the_Al-poor_and_rich_limits": [2.27, 2.13], "work_function_in_eV": {"rev-vdW-DF2": 4.62, "r²SCAN+rVV10": 4.61, "optB88-vdW": 4.63, "RPBE": 4.39}, "largest_move_in_rev-vdW-DF2_in_Å": 0.12}, {"face": "(11-21), ending 5", "outer_planes_as_cut_with_their_depths_in_Å": "Ni 0.0; Al 0.4; Al 0.9; Ni 1.3", "cell_in_Å²": 36.9, "surface_energy_in_J/m²": {"rev-vdW-DF2": 2.26, "r²SCAN+rVV10": 2.57, "optB88-vdW": 2.14, "RPBE": 1.93}, "rev-vdW-DF2_at_the_Al-poor_and_rich_limits": [2.22, 2.31], "work_function_in_eV": {"rev-vdW-DF2": 4.39, "r²SCAN+rVV10": 4.27, "optB88-vdW": 4.4, "RPBE": 4.07}, "largest_move_in_rev-vdW-DF2_in_Å": 0.22}, {"face": "(0001), ending 1", "outer_planes_as_cut_with_their_depths_in_Å": "Al 0.0; Al 1.4; Ni 2.5; Al 3.2", "cell_in_Å²": 14.0, "surface_energy_in_J/m²": {"rev-vdW-DF2": 2.27, "r²SCAN+rVV10": 2.43, "optB88-vdW": 2.2, "RPBE": 2.1}, "rev-vdW-DF2_at_the_Al-poor_and_rich_limits": [2.51, 2.02], "work_function_in_eV": {"rev-vdW-DF2": 4.54, "r²SCAN+rVV10": 4.54, "optB88-vdW": 4.58, "RPBE": 4.33}, "largest_move_in_rev-vdW-DF2_in_Å": 0.03, "magnetic_in": ["r²SCAN+rVV10"]}, {"face": "(10-10), ending 1", "outer_planes_as_cut_with_their_depths_in_Å": "AlNi 0.0; Al 1.2; AlNi 2.3; AlNi 3.5", "cell_in_Å²": 19.7, "surface_energy_in_J/m²": {"rev-vdW-DF2": 2.31, "r²SCAN+rVV10": 2.63, "optB88-vdW": 2.19, "RPBE": 2.02}, "work_function_in_eV": {"rev-vdW-DF2": 4.77, "r²SCAN+rVV10": 4.7, "optB88-vdW": 4.79, "RPBE": 4.48}, "largest_move_in_rev-vdW-DF2_in_Å": 0.15}, {"face": "(10-12), ending 1", "outer_planes_as_cut_with_their_depths_in_Å": "AlNi 0.0; Al 0.7; AlNi 1.5; AlNi 2.0", "cell_in_Å²": 34.3, "surface_energy_in_J/m²": {"rev-vdW-DF2": 2.32, "r²SCAN+rVV10": 2.62, "optB88-vdW": 2.2, "RPBE": 2.02}, "work_function_in_eV": {"rev-vdW-DF2": 3.84, "r²SCAN+rVV10": 3.64, "optB88-vdW": 3.87, "RPBE": 3.52}, "largest_move_in_rev-vdW-DF2_in_Å": 0.58}, {"face": "(02-21), ending 1", "outer_planes_as_cut_with_their_depths_in_Å": "Ni 0.0; Ni 0.1; Al 0.8; Al2 0.9", "cell_in_Å²": 41.8, "surface_energy_in_J/m²": {"rev-vdW-DF2": 2.48, "r²SCAN+rVV10": 2.86, "optB88-vdW": 2.34, "RPBE": 2.13}, "rev-vdW-DF2_at_the_Al-poor_and_rich_limits": [2.36, 2.61], "work_function_in_eV": {"rev-vdW-DF2": 4.57, "r²SCAN+rVV10": 4.46, "optB88-vdW": 4.58, "RPBE": 4.24}, "largest_move_in_rev-vdW-DF2_in_Å": 0.18}, {"face": "(11-21), ending 3", "outer_planes_as_cut_with_their_depths_in_Å": "Ni 0.0; Al 0.3; Ni 0.5; Al 0.9", "cell_in_Å²": 36.9, "surface_energy_in_J/m²": {"rev-vdW-DF2": 2.5, "r²SCAN+rVV10": 2.86, "optB88-vdW": 2.37, "RPBE": 2.17}, "rev-vdW-DF2_at_the_Al-poor_and_rich_limits": [2.41, 2.6], "work_function_in_eV": {"rev-vdW-DF2": 4.59, "r²SCAN+rVV10": 4.47, "optB88-vdW": 4.61, "RPBE": 4.27}, "largest_move_in_rev-vdW-DF2_in_Å": 0.26}, {"face": "(01-11), ending 5", "outer_planes_as_cut_with_their_depths_in_Å": "Ni 0.0; Al 0.4; Al 1.4; Ni 1.8", "cell_in_Å²": 24.2, "surface_energy_in_J/m²": {"rev-vdW-DF2": 2.54, "r²SCAN+rVV10": 2.91, "optB88-vdW": 2.41, "RPBE": 2.22}, "rev-vdW-DF2_at_the_Al-poor_and_rich_limits": [2.47, 2.61], "work_function_in_eV": {"rev-vdW-DF2": 4.77, "r²SCAN+rVV10": 4.72, "optB88-vdW": 4.79, "RPBE": 4.48}, "largest_move_in_rev-vdW-DF2_in_Å": 0.16}, {"face": "(10-12), ending 3", "outer_planes_as_cut_with_their_depths_in_Å": "AlNi 0.0; AlNi 0.5; Al 1.3; AlNi 2.0", "cell_in_Å²": 34.3, "surface_energy_in_J/m²": {"rev-vdW-DF2": 2.61, "r²SCAN+rVV10": 2.97, "optB88-vdW": 2.49, "RPBE": 2.29}, "rev-vdW-DF2_at_the_Al-poor_and_rich_limits": [2.56, 2.66], "work_function_in_eV": {"rev-vdW-DF2": 4.81, "r²SCAN+rVV10": 4.72, "optB88-vdW": 4.83, "RPBE": 4.5}, "largest_move_in_rev-vdW-DF2_in_Å": 0.14}, {"face": "(01-11), ending 3", "outer_planes_as_cut_with_their_depths_in_Å": "Ni 0.0; Al 0.5; Ni 1.1; Al 1.4", "cell_in_Å²": 24.2, "surface_energy_in_J/m²": {"rev-vdW-DF2": 2.72, "r²SCAN+rVV10": 3.14, "optB88-vdW": 2.57, "RPBE": 2.37}, "rev-vdW-DF2_at_the_Al-poor_and_rich_limits": [2.58, 2.86], "work_function_in_eV": {"rev-vdW-DF2": 4.68, "r²SCAN+rVV10": 4.57, "optB88-vdW": 4.7, "RPBE": 4.36}, "largest_move_in_rev-vdW-DF2_in_Å": 0.17}, {"face": "(0001), ending 3", "outer_planes_as_cut_with_their_depths_in_Å": "Ni 0.0; Al 0.7; Ni 1.4; Al 2.4", "cell_in_Å²": 14.0, "surface_energy_in_J/m²": {"rev-vdW-DF2": 2.9, "r²SCAN+rVV10": 3.35, "optB88-vdW": 2.73, "RPBE": 2.5}, "rev-vdW-DF2_at_the_Al-poor_and_rich_limits": [2.65, 3.14], "work_function_in_eV": {"rev-vdW-DF2": 4.82, "r²SCAN+rVV10": 4.71, "optB88-vdW": 4.83, "RPBE": 4.46}, "largest_move_in_rev-vdW-DF2_in_Å": 0.15}, {"face": "(10-11), ending 1", "outer_planes_as_cut_with_their_depths_in_Å": "Ni 0.0; Ni 0.1; Al 1.4; Al2 1.5", "cell_in_Å²": 24.2, "surface_energy_in_J/m²": {"rev-vdW-DF2": 2.99, "r²SCAN+rVV10": 3.42, "optB88-vdW": 2.84, "RPBE": 2.58}, "rev-vdW-DF2_at_the_Al-poor_and_rich_limits": [2.78, 3.2], "work_function_in_eV": {"rev-vdW-DF2": 4.63, "r²SCAN+rVV10": 4.38, "optB88-vdW": 4.65, "RPBE": 4.2}, "largest_move_in_rev-vdW-DF2_in_Å": 0.18}, {"face": "(0001), ending 5", "outer_planes_as_cut_with_their_depths_in_Å": "Ni 0.0; Al 1.0; Al 2.4; Ni 3.5", "cell_in_Å²": 14.0, "surface_energy_in_J/m²": {"rev-vdW-DF2": 3.07, "r²SCAN+rVV10": 3.56, "optB88-vdW": 2.88, "RPBE": 2.68}, "rev-vdW-DF2_at_the_Al-poor_and_rich_limits": [2.95, 3.19], "work_function_in_eV": {"rev-vdW-DF2": 4.43, "r²SCAN+rVV10": 4.25, "optB88-vdW": 4.45, "RPBE": 4.06}, "largest_move_in_rev-vdW-DF2_in_Å": 0.17}], "lowest": {"rev-vdW-DF2": "(10-11), ending 2", "r²SCAN+rVV10": "(10-11), ending 2", "optB88-vdW": "(10-11), ending 2", "RPBE": "(10-11), ending 2"}, "lowest_slab_in_rev-vdW-DF2": {"cell": {"a_Å": 4.023, "b_Å": 6.336, "c_Å": 28.0, "alpha": 90.0, "beta": 90.0, "gamma": 108.51}, "fractional_positions": "Al 0.6344 0.2690 0.2197; Al 0.3417 0.6835 0.2214; Al 0.9893 0.9787 0.2189; Ni 0.8131 0.6265 0.2623; Ni 0.1616 0.3234 0.2648; Al 0.9793 0.9588 0.3158; Al 0.6534 0.3069 0.3182; Al 0.3227 0.6454 0.3211; Ni 0.1445 0.2891 0.3665; Ni 0.4900 0.9801 0.3699; Al 0.3094 0.6189 0.4178; Al 0.9814 0.9629 0.4187; Al 0.6554 0.3108 0.4209; Ni 0.4753 0.9507 0.4677; Ni 0.8214 0.6429 0.4716; Al 0.6414 0.2827 0.5184; Al 0.3153 0.6307 0.5207; Al 0.9873 0.9746 0.5215; Ni 0.8067 0.6135 0.5694; Ni 0.1522 0.3045 0.5728; Al 0.9740 0.9482 0.6182; Al 0.6433 0.2867 0.6211; Al 0.3174 0.6348 0.6235; Ni 0.1350 0.2702 0.6745; Ni 0.4835 0.9671 0.6770; Al 0.3074 0.6149 0.7204; Al 0.9550 0.9101 0.7179; Al 0.6623 0.3247 0.7196"}, "run_times": ["rev-vdW-DF2 relaxation of a slab, 27 runs (14 to 43 atoms): 19 to 125 s each on 16 vCPUs (AMD EPYC, Intel Xeon).", "rev-vdW-DF2 single point, with a search for lower electronic states, 27 runs (14 to 43 atoms): 35 to 526 s each on 16 vCPUs (AMD EPYC, Intel Xeon).", "r²SCAN+rVV10 single point, with a search for lower electronic states, 27 runs (14 to 43 atoms): 68 to 858 s each on 16 vCPUs (AMD EPYC, Intel Xeon).", "optB88-vdW single point, with a search for lower electronic states, 27 runs (14 to 43 atoms): 14 to 64 s each on 16 vCPUs (AMD EPYC, Intel Xeon).", "RPBE single point, with a search for lower electronic states, 27 runs (14 to 43 atoms): 10 to 104 s each on 16 vCPUs (AMD EPYC, Intel Xeon)."]}